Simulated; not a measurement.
{"material": "P4/mmm TiAlN₂(001) [rock salt (100)] on Amm2 BaTiO₃(100)", "family": "metals on semiconductors and insulators", "design": {"substrate": "BaTiO3 Amm2", "film": "TiAlN2", "fit": 1}, "method": "One abrupt interface between two stoichiometric slabs in vacuum, at 0 K, with the film strained to the substrate. Indices are on the axes of each space group's standard setting. Each crystal was relaxed beforehand in r²SCAN+rVV10 in VASP. The learned potential PET-MAD ranked its faces and endings, and with D3 chose the arrangement, and but for magnetic metals and some other magnets set the film's thinning and inner displacements and each slab's far face, which DFT holds as they are. r²SCAN+rVV10 in our DFT code (PAW, 480 eV, dipole correction) relaxed up to 6 Å on each side of the interface, and the same atoms of each slab alone, for up to three pairs of endings. The values are those of the pair with the highest work of separation less the cost of its two cuts, which is the potential's less what the bare slabs gain in DFT. Band edges are those of the unstrained bulk crystals in HSE06, plus any spin–orbit shift from r²SCAN in VASP, lined up by the atoms' potentials in each slab's middle, and followed to the interface along any field there.", "check_against_measurements": {"summary": "The barriers were compared with published measurements on 249 pairs, whatever face was measured and with a pair's two barriers related by its measured gap, and were 0.45 eV off for electrons and 0.53 for holes (root mean square), with the largest misses on wide gaps. Their differences between two substrates under one metal beat predicting none, though for electrons only narrowly without the gaps of over 5 eV, but those between two metals on one substrate didn't: they were 0.44 eV off against 0.38, though 70% of those measured at 0.2 eV or more had the right sign. The works were compared with those of 62 pairs, mostly from liquid drops on ceramics or glass and then raised by 28% (the median by which the solid metals' calculated surface energies exceed their liquids' measured surface tensions), and were 0.76 J/m² too high on average, most of all on nitrides, SiC and diamond, and their differences were worse than predicting none (1.04 against 0.54 J/m²). The dipole is unchecked. Where two metals' barriers were calculated to differ by 0.65 eV or more, the measured difference was typically a third of that, so a ranking of metals is the calculation's, and may not hold in real contacts. The 25 electron barriers that were calculated at 0.6 eV or less, with 1.5 eV or more for holes, were 0.5 eV too low on average. About a fifth of the library was added after this comparison: most of its magnets, ordered alloys and semimetals, every crystal of over 24 atoms, and those with Pr, Nd or a noble gas. Eleven electron barriers with those metals, seven of them Cr's, were then 0.77 eV off, or 0.43 without Cr on BN, which was 2.2 eV too low. Three more were stopped unfinished.", "properties": {"electron barrier": {"bar": "missed, with an error in a change of substrate of 0.63 eV, against a bar of 0.40 and 1.31 for predicting no change", "least_change_taken_as_resolved": "0.65 eV"}, "hole barrier": {"bar": "missed, with an error in a change of substrate of 0.80 eV, against a bar of 0.40 and 1.71 for predicting no change", "least_change_taken_as_resolved": "0.8 eV"}}, "failed": {"a barrier's change between two metals on one substrate": "an error of 0.44 eV, against a bar of 0.40 and 0.38 for predicting no change", "work of separation": "an error in a change of 1.04 J/m², against a bar of 0.45 and 0.54 for predicting no change"}}, "known_limit": "Against measurements of liquid metals on crystals with a gap, this method's works of separation did worse than predicting no change. They are those of ideal, clean faces, and can be many times the measured ones, above all on diamond, SiC and nitrides.", "warnings": ["Under this face, TiAlN₂'s ordered cell has planes with unlike shares of Al and Ti, where a random alloy's are alike. So its bare levels and the values belong to this ordering and ending, and needn't be the alloy's.", "TiAlN₂ is a small ordered cell, which stands for a crystal whose mixed atoms are usually disordered.", "Nothing tests how far the two crystals would react in time, or whether this interface could be grown. Other faces, endings or oxygen contents can give very different values."], "substrate": {"formula": "BaTiO3", "space_group": "Amm2", "lattice_lengths_A": [3.972, 5.668, 5.683], "face": "(100)", "cells_in_the_ending": 1, "outer_planes_before_relaxing": "TiO₂, BaO at 2.0 Å", "on_the_relaxed_bare_face": "each element's outermost atom lies at a depth of 0.0 Å for O, 0.1 Å for Ti and 1.9 Å for Ba", "hse06_gap_eV": 3.52, "r2scan_rvv10_gap_without_spin_orbit_coupling_eV": 2.44, "spin_orbit_coupling_included": true, "bare_ionisation_energy_eV": 7.5, "bare_electron_affinity_eV": 3.99}, "film": {"formula": "TiAlN2", "space_group": "P4/mmm", "lattice_lengths_A": [2.923, 2.923, 4.207], "face": "(001)", "cells_in_the_ending": 1, "outer_planes_before_relaxing": "TiN, AlN at 2.1 Å", "on_the_relaxed_bare_face": "each element's outermost atom lies at a depth of 0.0 Å for N, 0.0 Å for Ti and 2.1 Å for Al", "note": "The lattice lengths are the unstrained crystal's, and the bare levels the strained film's.", "bare_work_function_eV": 2.0}, "fit": "2 cells of TiAlN₂(001) on 1 of BaTiO₃(100), with [1-10] along [011], in 16.1 Å² and 49 atoms; the film is strained by −2.8% and −3.0% in the plane and +2.7% along its normal", "values": {"electron_barrier_eV": 0.8, "hole_barrier_eV": 2.72, "work_of_separation_J_per_m2": 4.13, "shortest_distance_across_A": 1.97, "interface_dipole_eV": -2.79}, "standard_errors": {"work_of_separation_J_per_m2": 0.22, "electron_barrier_eV": 0.29, "hole_barrier_eV": 0.29, "interface_dipole_eV": 0.46, "shortest_distance_across_A": 0.06}, "definitions": {"electron_barrier_eV": "The substrate's conduction edge less the Fermi level.", "hole_barrier_eV": "The Fermi level less the substrate's valence edge.", "work_of_separation_J_per_m2": "The energy to part the interface into two relaxed slabs, with the film still strained.", "shortest_distance_across_A": "The shortest distance between an atom of the substrate and one of the film.", "interface_dipole_eV": "How far joining raises the film's levels against the substrate's, from where a common vacuum level puts them.", "standard_errors": "Rough allowances for tied endings, a field in a slab, charge in r²SCAN's bands or a semimetal's gap on the k-mesh. They aren't statistical, and leave out the method's own error."}, "search": ["the learned potential PET-MAD, with D3's dispersion, relaxed 32 placings of 4 pairs of endings, and has a work of separation of 3.85 J/m² for this one", "BaTiO₃ ends, before relaxing and in one cell of its face, in TiO₂, BaO at 2.0 Å", "TiAlN₂ ends, before relaxing and in one cell of its face, in TiN, AlN at 2.1 Å", "TiAlN₂'s indices are on its ordered cell's axes, and its (001) is the (100) face of its parent rock salt"], "other_endings": ["in the same DFT with TiAlN₂ ending in AlN, TiN at 2.1 Å, which ranks 0.47 J/m² behind: electron barrier 0.21 eV, hole barrier 3.30 eV, dipole −1.87 eV and work of separation 3.69 J/m², with a bare work function of 2.32 eV for TiAlN₂ and Al–O nearest across (its joined cell's furthest atom, of Al, moved 0.18 Å; less sure, for charge in r²SCAN's own bands)", "another pair of endings ties with the first, in this ranking or in the potential's alone, so its values could have come first"], "bonding": "shortest distance across 1.97 Å (Ti–O, the film's atom first); contacts within 1.17 times their covalent radii and 0.7 Å of both atoms' shortest: Ti–O 12.4 per nm² at 1.97 Å, N–Ti 6.2 per nm² at 2.19 Å", "structure": {"cell_A": [[4.013, 0.0, 0.0], [0.011, 4.013, 0.0], [0.0, 0.0, 44.8]], "symbols": "Ba O Ti O O Ba O Ti O O Ba O Ti O O Ba O Ti O O Ba O Ti O O Al N Ti N Al N Ti N Al N Ti N Al N Ti N Al N Ti N Al N Ti N", "substrate_atoms": 25, "positions_from_the_learned_potential_A": [[0.02, 4.01, 7.1], [2.07, 2.06, 7.06], [1.98, 1.97, 8.95], [2.05, 0.07, 8.96], [0.07, 2.05, 8.96], [0.01, 0.0, 11.0], [2.07, 2.06, 10.99], [1.97, 1.97, 12.96], [2.06, 0.08, 12.96], [0.09, 2.06, 12.96], [0.01, 0.01, 14.95], [2.07, 2.06, 14.95], [1.97, 1.97, 16.93], [2.06, 0.08, 16.93], [0.09, 2.06, 16.93], [0.01, 0.01, 18.92], [2.07, 2.06, 18.92], [1.97, 1.97, 20.87], [2.06, 0.09, 20.92], [0.1, 2.06, 20.92], [0.03, 0.03, 22.88], [2.06, 2.06, 22.89], [2.06, 2.05, 24.84], [2.05, 0.04, 24.89], [0.05, 2.05, 24.89], [2.06, 2.05, 37.66], [2.05, 0.04, 37.74], [2.05, 0.04, 35.53], [2.06, 2.05, 35.53], [2.06, 2.05, 33.4], [2.05, 0.04, 33.4], [2.05, 0.04, 31.26], [2.06, 2.05, 31.3], [2.06, 2.05, 29.08], [2.05, 0.04, 29.17], [2.05, 0.04, 26.89], [2.05, 2.05, 27.06], [0.04, 0.04, 37.66], [0.05, 2.05, 37.74], [0.05, 2.05, 35.53], [0.05, 0.04, 35.53], [0.04, 0.04, 33.4], [0.05, 2.05, 33.4], [0.05, 2.05, 31.26], [0.04, 0.04, 31.31], [0.04, 0.04, 29.09], [0.05, 2.05, 29.17], [0.05, 2.05, 26.89], [0.04, 0.04, 27.16]], "relaxed_positions_A": [[0.02, 4.01, 7.1], [2.07, 2.06, 7.06], [1.98, 1.97, 8.95], [2.05, 0.07, 8.96], [0.07, 2.05, 8.96], [0.01, 0.0, 11.0], [2.07, 2.06, 10.99], [1.97, 1.97, 12.96], [2.06, 0.08, 12.96], [0.09, 2.06, 12.96], [0.01, 0.01, 14.95], [2.07, 2.06, 14.95], [1.97, 1.97, 16.93], [2.06, 0.08, 16.93], [0.09, 2.06, 16.93], [0.01, 0.01, 18.92], [2.07, 2.06, 18.92], [1.98, 1.98, 20.91], [2.06, 0.08, 20.91], [0.08, 2.05, 20.91], [0.02, 0.02, 22.87], [2.06, 2.05, 22.88], [2.05, 2.05, 24.87], [2.04, 0.04, 24.89], [0.04, 2.04, 24.89], [2.05, 2.05, 37.76], [2.04, 0.04, 37.84], [2.05, 0.04, 35.63], [2.05, 2.04, 35.63], [2.05, 2.04, 33.5], [2.04, 0.04, 33.5], [2.04, 0.04, 31.33], [2.05, 2.04, 31.38], [2.05, 2.04, 29.1], [2.04, 0.04, 29.21], [2.04, 0.04, 26.87], [2.05, 2.04, 27.06], [0.04, 0.04, 37.76], [0.04, 2.04, 37.84], [0.04, 2.04, 35.63], [0.04, 0.04, 35.63], [0.04, 0.04, 33.5], [0.04, 2.04, 33.5], [0.04, 2.04, 31.33], [0.04, 0.04, 31.37], [0.04, 0.04, 29.11], [0.04, 2.04, 29.21], [0.04, 2.04, 26.87], [0.04, 0.04, 27.15]], "largest_force_eV_per_A": 0.017}, "run_times": ["structure search with the learned potential PET-MAD and D3 (49 atoms): 142 s on 16 vCPUs (AMD EPYC).", "r²SCAN+rVV10 potentials and edges of a bulk crystal in our DFT code (5 atoms): 17 s on 16 vCPUs (Intel Xeon).", "HSE06 band edges of a bulk crystal in our DFT code (5 atoms): 19 s on 16 vCPUs (Intel Xeon).", "r²SCAN+rVV10 relaxation of a slab in our DFT code, 4 runs (24 to 49 atoms): 19 to 87 s each on 16 vCPUs (AMD EPYC).", "r²SCAN+rVV10 single point of a slab in our DFT code, 4 runs (24 to 49 atoms): 16 to 75 s each on 16 vCPUs (AMD EPYC).", "r²SCAN+rVV10 relaxation of a slab in our DFT code (24 atoms): 45 s on 16 vCPUs (AMD EPYC).", "r²SCAN+rVV10 single point of a slab in our DFT code (24 atoms): 38 s on 16 vCPUs (AMD EPYC)."]}